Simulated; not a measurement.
{"material": "amorphous Si₆₃Mg₃₇ oxynitride with 21% N", "family": "silicate, aluminate and oxynitride glasses", "design": {"Al": 0, "Mg": 37, "Sr": 0, "La": 0, "Y": 0, "Sc": 0, "Ta": 0, "Ti": 0, "nitrogen": 21}, "nominal_atomic_percent": {"Si": 25.45, "Mg": 14.95, "O": 47.08, "N": 12.52}, "method": "One small cell of this glass, which a learned potential quenched from the melt. r²SCAN in the DFT code relaxed the atoms without spin, in a cell whose volume the potential had set, and HSE06 was run on the result. A gap lies between a cell's highest filled and lowest empty levels at Γ, so tail and defect states count. The formation energy is from the elements' crystals and O₂ and N₂ molecules, with no correction. The quench is many orders of magnitude faster than any real melt's, and the glass has no hydrogen or pores, so a deposited film may be denser or lighter. This composition may crystallise, unmix or lose nitrogen when it is really melted.", "check_against_measurements": "None of these values has been checked against measurements.", "atoms_in_the_cell": {"Mg": 12, "N": 10, "O": 37, "Si": 20}, "shows_crystalline_order": false, "formation_energy_ev_per_atom": -2.474, "r2scan_gap_ev": 3.268, "hse06_gap_ev": 4.242, "relaxation": {"converged": true, "steps": 5, "energy_change_ev": -0.09, "largest_force_left_ev_per_angstrom": 0.045}, "structure_from_the_learned_potential": {"cubic_cell_side_angstrom": 9.95, "positions_angstrom": {"Mg": [[7.177, 2.626, 7.804], [1.02, 5.978, 0.011], [0.583, 9.768, 4.935], [7.692, 7.642, 5.814], [4.905, 2.132, 0.501], [9.173, 4.297, 2.527], [7.168, 4.745, 5.473], [1.116, 3.962, 7.24], [6.914, 0.04, 3.767], [2.769, 1.654, 5.739], [0.363, 7.652, 7.235], [7.246, 6.602, 2.611]], "N": [[0.429, 5.782, 8.057], [5.424, 0.188, 0.697], [2.908, 0.047, 9.434], [0.17, 2.516, 3.098], [0.565, 1.933, 5.952], [3.897, 5.357, 5.056], [4.323, 7.517, 9.918], [0.756, 0.556, 1.259], [2.894, 2.556, 0.749], [1.159, 9.669, 7.195]], "O": [[4.254, 5.578, 7.779], [6.425, 9.242, 5.496], [7.019, 8.544, 2.296], [2.732, 4.0, 3.024], [4.754, 6.358, 2.509], [6.427, 0.436, 7.79], [7.933, 5.977, 6.717], [8.485, 8.538, 7.352], [2.87, 7.81, 7.687], [8.96, 0.249, 3.813], [7.414, 4.718, 1.795], [5.806, 3.769, 6.532], [0.789, 8.495, 3.025], [6.563, 2.985, 9.668], [3.129, 9.09, 1.98], [2.497, 0.246, 4.381], [7.897, 1.02, 1.725], [5.412, 7.965, 7.454], [8.762, 1.095, 8.015], [9.13, 6.284, 3.105], [7.827, 5.374, 9.273], [5.367, 5.095, 0.33], [4.089, 8.052, 4.316], [1.197, 7.8, 0.51], [8.532, 3.744, 4.65], [8.833, 3.656, 7.532], [0.697, 4.392, 1.163], [1.775, 6.348, 3.785], [1.141, 1.993, 8.685], [9.862, 7.737, 5.244], [3.958, 0.145, 6.848], [7.815, 9.183, 9.77], [4.99, 0.528, 3.516], [2.891, 5.37, 0.807], [3.143, 3.362, 6.722], [1.167, 4.237, 5.121], [6.374, 6.443, 4.487]], "Si": [[4.324, 6.121, 0.956], [3.739, 9.514, 3.622], [6.872, 4.483, 0.294], [2.395, 4.946, 4.288], [4.254, 7.114, 8.222], [9.435, 1.116, 2.475], [8.771, 5.249, 7.904], [4.764, 6.576, 4.155], [7.889, 9.679, 8.258], [4.326, 4.47, 6.55], [1.872, 1.372, 0.124], [0.344, 7.121, 3.804], [6.986, 9.683, 1.128], [4.084, 9.183, 0.491], [2.23, 3.931, 1.46], [0.355, 1.194, 7.452], [2.682, 9.435, 7.823], [0.003, 2.979, 4.715], [1.356, 8.935, 1.58], [5.508, 9.453, 6.785]]}}, "structure_relaxed_by_dft": {"cubic_cell_side_angstrom": 9.95, "positions_angstrom": {"Mg": [[7.181, 2.616, 7.837], [1.007, 5.983, 0.004], [0.608, 9.736, 4.917], [7.691, 7.635, 5.823], [4.892, 2.134, 0.483], [9.159, 4.301, 2.515], [7.169, 4.737, 5.498], [1.083, 3.946, 7.22], [6.927, 0.037, 3.764], [2.747, 1.666, 5.742], [0.372, 7.645, 7.228], [7.254, 6.598, 2.603]], "N": [[0.417, 5.768, 8.047], [5.434, 0.184, 0.681], [2.911, 0.051, 9.441], [0.152, 2.52, 3.085], [0.558, 1.95, 5.949], [3.889, 5.349, 5.058], [4.315, 7.516, 9.935], [0.741, 0.54, 1.251], [2.871, 2.565, 0.74], [1.18, 9.678, 7.171]], "O": [[4.267, 5.584, 7.777], [6.446, 9.234, 5.504], [7.022, 8.537, 2.282], [2.74, 3.999, 3.02], [4.747, 6.35, 2.516], [6.457, 0.437, 7.789], [7.907, 5.982, 6.733], [8.498, 8.537, 7.352], [2.889, 7.815, 7.692], [8.971, 0.241, 3.817], [7.387, 4.71, 1.803], [5.793, 3.768, 6.53], [0.792, 8.501, 3.019], [6.547, 2.999, 9.678], [3.138, 9.108, 1.986], [2.509, 0.248, 4.394], [7.893, 1.017, 1.737], [5.444, 7.965, 7.478], [8.783, 1.089, 8.034], [9.132, 6.285, 3.101], [7.832, 5.368, 9.286], [5.358, 5.108, 0.326], [4.111, 8.063, 4.313], [1.211, 7.794, 0.501], [8.522, 3.763, 4.638], [8.789, 3.67, 7.514], [0.679, 4.403, 1.164], [1.768, 6.343, 3.764], [1.143, 1.992, 8.683], [9.865, 7.732, 5.236], [3.982, 0.136, 6.857], [7.84, 9.173, 9.772], [5.012, 0.535, 3.54], [2.877, 5.36, 0.819], [3.132, 3.371, 6.73], [1.154, 4.24, 5.089], [6.363, 6.437, 4.492]], "Si": [[4.302, 6.112, 0.97], [3.761, 9.531, 3.628], [6.864, 4.499, 0.293], [2.385, 4.946, 4.275], [4.27, 7.123, 8.234], [9.436, 1.114, 2.482], [8.762, 5.25, 7.908], [4.759, 6.578, 4.161], [7.917, 9.675, 8.261], [4.32, 4.463, 6.546], [1.86, 1.367, 0.128], [0.345, 7.128, 3.791], [7.005, 9.68, 1.121], [4.089, 9.189, 0.504], [2.202, 3.927, 1.47], [0.365, 1.202, 7.445], [2.686, 9.434, 7.828], [9.933, 2.987, 4.698], [1.356, 8.926, 1.563], [5.53, 9.447, 6.794]]}}, "run_times": ["a learned potential's quench at 7 K/ps in LAMMPS, 4 melts to a run, 4 runs (401 atoms): 3,602 to 3,686 s each on 4 vCPUs (Intel Xeon).", "a learned potential's quench of 6 small cells in LAMMPS (79 atoms): 233 s on 4 vCPUs (AMD EPYC).", "r²SCAN relaxation, 6 runs (79 to 82 atoms): 17 to 62 s each on 16 vCPUs (AMD EPYC, Intel Xeon).", "r²SCAN single point, 6 runs (79 to 82 atoms): 5 to 8 s each on 16 vCPUs (AMD EPYC).", "HSE06 single point, 6 runs (79 to 82 atoms): 13 to 15 s each on 16 vCPUs (AMD EPYC)."]}